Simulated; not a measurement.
{"series": "Adsorption of HfCp(NMe2)3 on H-ended Si", "what_changes": "the face", "about": "These values are gathered from the members' own records, and the series may have further members that aren't given here. A pair of members is compared in the methods that have both. The methods disagree on it if two put it in opposite orders, each by more than any stated margin, and it's otherwise too close to tell if one is within that margin. Signs are counted likewise. A percentage is null where the mean size is within the margin. Agreement between methods doesn't show that they're right.", "quantities": [{"quantity": "adsorption energy, in eV", "methods_and_checks": ["Plane-wave PAW DFT, with one adsorbate in a periodic slab's cell. A learned potential proposed the poses, r²SCAN+rVV10 relaxed the best, and the other functionals took its lowest structure, which they relaxed again on metals and left as it was elsewhere, so another form may be lower in them. Each value is for the lowest structure found in which the adsorbate stays whole, counted from the clean slab and the free adsorbate, and is negative for binding. A member that reacted in every start, or in effect in its lowest structure, is missing. Reactions weren't searched for and no barrier was calculated, so a member with no remark on a lower product may be only metastable too. Members can also differ in their cell, as each one's coverage shows, and unlike surfaces in their slab's thickness and in how fully they're ended."], "members": [{"member": "Si(100)-(2×1), with one H on each dimer atom", "note": "0.8 per nm²; no bond to the surface; its class is unchecked against measurements", "r²SCAN+rVV10": -0.65, "rev-vdW-DF2": -0.62, "RPBE-D3": -0.62, "HSE06-D3": -0.79, "ωB97M-V": -0.79}, {"member": "Si(110), with one H on each top Si atom", "note": "0.8 per nm²; no bond to the surface; its class is unchecked against measurements", "r²SCAN+rVV10": -0.6, "rev-vdW-DF2": -0.59, "RPBE-D3": -0.59, "HSE06-D3": -0.73, "ωB97M-V": -0.75}, {"member": "Si(111), with one H on each top Si atom", "note": "0.9 per nm²; no bond to the surface; its class is unchecked against measurements", "r²SCAN+rVV10": -0.56, "rev-vdW-DF2": -0.56, "RPBE-D3": -0.57, "HSE06-D3": -0.73, "ωB97M-V": -0.7}], "agreement": {"margin": 0.05, "all methods": {"on_each_member's_sign": {"agree": 3, "disagree": 0}, "on_each_pair's_order": {"agree": 0, "disagree": 0, "too_close_to_tell": 3}}, "rev-vdW-DF2 against r²SCAN+rVV10": {"on_each_member's_sign": {"agree": 3, "disagree": 0}, "on_each_pair's_order": {"agree": 1, "disagree": 0, "too_close_to_tell": 2}, "mean_difference": 0.0133, "mean_absolute_difference_as_percent_of_the_mean_size": 2.2, "mean_absolute_difference_in_changes_between_members_as_percent_of_their_mean_size": 33.3}, "RPBE-D3 against r²SCAN+rVV10": {"on_each_member's_sign": {"agree": 3, "disagree": 0}, "on_each_pair's_order": {"agree": 0, "disagree": 0, "too_close_to_tell": 3}, "mean_difference": 0.01, "mean_absolute_difference_as_percent_of_the_mean_size": 2.8, "mean_absolute_difference_in_changes_between_members_as_percent_of_their_mean_size": 44.4}, "HSE06-D3 against r²SCAN+rVV10": {"on_each_member's_sign": {"agree": 3, "disagree": 0}, "on_each_pair's_order": {"agree": 1, "disagree": 0, "too_close_to_tell": 2}, "mean_difference": -0.147, "mean_absolute_difference_as_percent_of_the_mean_size": 24.3, "mean_absolute_difference_in_changes_between_members_as_percent_of_their_mean_size": 44.4}, "ωB97M-V against r²SCAN+rVV10": {"on_each_member's_sign": {"agree": 3, "disagree": 0}, "on_each_pair's_order": {"agree": 1, "disagree": 0, "too_close_to_tell": 2}, "mean_difference": -0.143, "mean_absolute_difference_as_percent_of_the_mean_size": 23.8, "mean_absolute_difference_in_changes_between_members_as_percent_of_their_mean_size": 11.1}}}]}